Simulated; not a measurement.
{"property": "binding of a point defect to a dislocation", "host": "Cu", "host_structure": "fcc", "dislocation": "1/2⟨110⟩ 60° dislocation", "burgers_vector": "1/2⟨110⟩, 2.52 Å long", "line": "⟨110⟩", "glide_plane": "{111}", "defect": "Re in place of Cu", "series": ["Substitutes for Cu, and its vacancy, at the 1/2⟨110⟩ 60° dislocation in Cu, by defect", "Re in place of Cu at the dislocations of Cu, by dislocation", "Substitutional Re at the 1/2⟨110⟩ 60° dislocation in fcc elements, by host"], "definition": "The defect's energy in the perfect crystal less that at its best place found at the core, each over the same cell without it, so that a positive value means attraction. The defect is defined by the atoms added and removed, and may take any shape.", "cell": "A periodic cell of 630 atoms, 7.6 Å long along the line, has two straight dislocations of opposite sign. Each lies 22 Å from the nearest other, and the cell was strained to cancel its mean normal stresses across the line, which leaves shear stresses of up to 0.9 GPa. Like dislocations repeat every 38 Å on a glide plane, which makes a split or spread core narrower than a lone one. One dislocation takes the defect.", "method": "Plane-wave PAW DFT in our DFT code, at 0 K, with no vibrations or spin–orbit coupling. Every run has a cutoff of 330 eV (the middle of its fade, and below the program's default for many elements), with our DFT code's larger frozen core for Cu, and Gaussian smearing of 0.25 eV. PBEsol relaxed the structures, at its own lattice. The values in r²SCAN and RPBE are single points on those, scaled to each one's own volume. Each supercell's energy follows our DFT code's search for lower electronic states, magnetic ones included. The reference is a perfect supercell of 243 atoms with the same length along the line. Forces are under 0.02 eV/Å, with the atoms over 10 Å across the line from the defect held, on a 1×1×2 k-mesh that is shifted by a quarter step. Half-shifted meshes of 2×3×8 and 3×3×8 in the two cells, run from the same moments with no new search, change PBEsol's binding by +0.02 eV, which is added to each method's value. They also decide between places within 0.08 eV.", "search": "At the core the learned potential PET-MAD made 42 relaxations, from unlike sites and from random leaps. DFT relaxed 4 structures: the lowest of those and some sites picked for their strain or bonding. The perfect crystal was searched likewise, with 1 in DFT.", "known_errors": "This kind of calculation narrowly missed its check against measurements. r²SCAN gave 9 of 13 bindings within a factor of 1.5 (median error 18%), while H in Al, N in Fe, O in Ta and Ag in Al were 36 to 70% too weak. Differences between like cases had 13 of 16 signs right, but a median error of 53%, where 50% was allowed. That covers only the hosts Al, Fe, Ni, Cu, Ag, Ta and W. In a test with embedded-atom potentials, this cell bound a vacancy 15% more strongly in Al and 26% more strongly in Cu than a cell over twice as wide. In 5 DFT repeats, a line at least half as long again changed the binding by 0.015 eV (3%) on average. In 11 random cases, a search twice as wide and from another seed changed none by over 0.03 eV (3%). On nine bindings in Al, Cu, Mo and W, eight of them in smaller cells, r²SCAN in VASP differed by 0.012 eV (2%) on average, and by at most 0.035 eV (9%). On 27 in Al, Nb and Ta it differed by 0.029 eV (4%) on average, and most for Fe, whose moments differed too: by 0.12 eV (14%) in Ta, and by 0.23 eV in Nb, where our DFT code found no binding. In 58 tests of r²SCAN, PBEsol and RPBE on small cells, these settings gave forces within 0.5% of those at 600 eV with the default cores.", "binding_energy_eV": {"PBEsol": 0.09, "r²SCAN": 0.08, "RPBE": 0.01}, "agreement": "At least one is within 0.03 eV of zero, so the sign is unsure. They span 0.08 eV, or 133% of their mean size.", "by_place": {"about": "PBEsol's binding at each unlike place that it relaxed, on the relaxations' mesh, plus the finer meshes' change of the best place's binding. So the other rows can be 0.1 eV off.", "columns": ["x from the core's middle (Å)", "y", "the clean site's volume (% over the crystal's)", "nearest atoms", "binding (eV)"], "rows": [[-3.2, 1.2, 5.9, "13 Cu at 2.50–2.91 Å", 0.09], [-0.9, 1.2, 4.6, "12 Cu at 2.50–2.68 Å", 0.06], [15.7, -0.4, -0.2, "12 Cu at 2.54–2.56 Å", 0.01, "between the dislocations"], [-3.3, -0.8, -2.9, "12 Cu at 2.46–3.06 Å", -0.24]]}, "structures_in_PBEsol": {"about": "Of the main states. Atoms are given in Å from the guest, with z along the line, and at the core y normal to {111}. The crystal's nearest neighbours are 2.52 Å apart. A Löwdin charge depends on its basis, and suits only a comparison of the two places.", "clean_core": {"atoms_unlike_the_crystal's_by_common_neighbour_analysis_in_2.52_ang_of_line": {"hcp": 6, "other": 5}}, "at_the_core": {"ang_from_the_core's_middle": 3.5, "side": "away from the extra half-plane (stretched)", "clean_site's_Voronoi_volume_percent_over_the_crystal's": 5.9, "nearest_atoms": "13 Cu at 2.50–2.91 Å", "ang_off_its_site": 0.03, "host_atoms_that_moved_over_0.3_bonds": 0, "Lowdin_charge_e": -0.58, "moment_added_to_the_cell_muB": 0.0, "atoms": ["Re 0.00 0.00 0.00", "Cu -0.08 -2.16 1.25", "Cu -0.08 -2.15 -1.33", "Cu -0.01 0.01 -2.53", "Cu -0.01 0.01 2.54", "Cu -0.79 2.10 -1.19", "Cu 1.51 2.07 0.10", "Cu -0.78 2.09 1.34", "Cu -2.33 0.11 -1.26", "Cu -2.33 0.11 1.27", "Cu 2.35 0.03 -1.25", "Cu 2.34 0.03 1.27", "Cu 1.95 -2.06 -0.05", "Cu -2.11 -1.99 -0.03", "Cu 1.49 2.04 -2.42", "Cu 1.50 2.04 2.63", "Cu -3.06 2.17 0.07"]}, "in_the_perfect_crystal": {"nearest_atoms": "12 Cu at 2.54–2.55 Å", "ang_off_its_site": 0.0, "host_atoms_that_moved_over_0.3_bonds": 0, "Lowdin_charge_e": -0.62, "moment_added_to_the_cell_muB": 0.0, "atoms": ["Re 0.00 0.00 0.00", "Cu 0.00 0.00 2.54", "Cu 0.00 0.00 -2.54", "Cu 2.21 0.00 1.27", "Cu -2.21 0.00 -1.27", "Cu -1.47 -2.08 0.00", "Cu 1.47 2.08 0.00", "Cu -0.74 2.08 1.27", "Cu 0.74 -2.08 -1.27", "Cu -0.73 2.09 -1.27", "Cu -2.21 0.00 1.27", "Cu 0.73 -2.09 1.27", "Cu 2.21 0.00 -1.27", "Cu 1.46 2.06 2.52", "Cu -1.46 -2.06 -2.52", "Cu 1.46 2.06 -2.53", "Cu -1.46 -2.06 2.53", "Cu -2.92 2.06 0.00", "Cu 2.92 -2.06 0.00"]}}, "run_times": ["PBEsol relaxation of the host alone in the dipole's cell, with a search for lower electronic states, in our DFT code (630 atoms): 127 s on one H100.", "a search of a defect's sites and shapes, with the learned potential PET-MAD, 2 runs (243 to 630 atoms): 106 to 157 s each on 16 vCPUs (AMD EPYC).", "PBEsol relaxation of the defect in the dipole's cell, with a search for lower electronic states, in our DFT code, 4 runs (630 atoms): 133 to 139 s each on one H100.", "PBEsol single point of the host alone in the dipole's cell, on a finer mesh, in our DFT code (630 atoms): 132 s on one H100.", "PBEsol single point of the defect in the dipole's cell, on a finer mesh, in our DFT code, 2 runs (630 atoms): 160 to 165 s each on one H100.", "r²SCAN single point of the defect in the dipole's cell, with a search for lower electronic states, in our DFT code (630 atoms): 238 s on one H100.", "r²SCAN single point of the host alone in the dipole's cell, with a search for lower electronic states, in our DFT code (630 atoms): 168 s on one H200.", "RPBE single point of the defect in the dipole's cell, with a search for lower electronic states, in our DFT code (630 atoms): 149 s on one H100.", "RPBE single point of the host alone in the dipole's cell, with a search for lower electronic states, in our DFT code (630 atoms): 108 s on one H200.", "PBEsol relaxation of the host alone in the perfect supercell, with a search for lower electronic states, in our DFT code (243 atoms): 452 s on 16 vCPUs (AMD EPYC).", "PBEsol relaxation of the defect in the perfect supercell, with a search for lower electronic states, in our DFT code (243 atoms): 565 s on 16 vCPUs (AMD EPYC).", "PBEsol single point of the host alone in the perfect supercell, on a finer mesh, in our DFT code (243 atoms): 25 s on one H100.", "PBEsol single point of the defect in the perfect supercell, on a finer mesh, in our DFT code (243 atoms): 26 s on one H100.", "r²SCAN single point of the defect in the perfect supercell, with a search for lower electronic states, in our DFT code (243 atoms): 1,416 s on 16 vCPUs (Intel Xeon).", "r²SCAN single point of the host alone in the perfect supercell, with a search for lower electronic states, in our DFT code (243 atoms): 711 s on 16 vCPUs (AMD EPYC).", "RPBE single point of the defect in the perfect supercell, with a search for lower electronic states, in our DFT code (243 atoms): 1,647 s on 16 vCPUs (Intel Xeon).", "RPBE single point of the host alone in the perfect supercell, with a search for lower electronic states, in our DFT code (243 atoms): 420 s on 16 vCPUs (AMD EPYC)."]}